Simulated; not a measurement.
{"subject": "a clean grain boundary", "material": "TiC (rock salt)", "boundary": "Σ27 (115)[1-10] symmetric tilt boundary", "method": "Plane-wave PAW DFT in our DFT code, at 0 K, without vibrations or spin–orbit coupling. The cell is a periodic bicrystal of 60 atoms, with two equivalent boundaries about 13 Å apart. r²SCAN relaxed its atoms (to 0.01 eV/Å, from a shaken start in place of the program's test for saddles) and its third vector, with the other two held at r²SCAN's bulk lattice. The boundary's energy is the bicrystal's excess over the perfect crystal, on the same k-points in the plane. The work of separation is the energy to part one boundary into two faces in the same repeat, so it has no plastic work and no larger reconstruction. The faces are as the cut leaves them, and may keep part of the boundary. r²SCAN relaxed the faces on a coarser mesh, and their energy is on the bicrystal's. The values in PBEsol and RPBE are single points on r²SCAN's structures, scaled evenly to each method's own bulk volume. The bicrystal's mesh has 138 k-points, a Gaussian smearing of 0.15 eV is extrapolated to none, and the smooth cutoff's middle is 450 eV in r²SCAN, 450 eV in PBEsol and 450 eV in RPBE. The search for lower electronic states was on for these energies.", "search": "Potentials only proposed the structures. 441 trials, many with annealing, varied the grains' slide and the boundary's number of atoms, in repeats of up to 2 coincidence cells, at the crystal's own composition. Most ran on the learned potential NEP89, and the learned potential PET-MAD ranked the best. The first two searches, which were independent, ended on the same energy. r²SCAN relaxed 4 candidates, and this is the lowest that ended soundly, or the simplest within 0.003 J/m² plus 0.7% of it. The cut is the weakest that the potential found among 38 flat and wavy ones, with the two weakest compared in r²SCAN.", "lab_check": "Our energies of conducting compounds' boundaries have no lab check, as we found no usable measurement.", "our_tests": "These are of samples from all our crystals. Of 62 boundaries searched again, about three times as long and from other seeds, 4 fell by 3 to 5% in energy and no other by over 1%. In 30, grains 1.7 times as thick changed the energy by 1.3% on average (at most 6.5%), and the excess volume by 0.03 Å (10% of its mean). Relaxing 13 again, with no symmetry and the program's own tolerances and test for saddles, left 12 within 0.5%, while one grain of the other transformed. On six, VASP's r²SCAN was within 3% of our DFT code's in the work of separation, and in the energy within 4%, or 0.003 J/m² for a twin of 0.02.", "doubts": ["Its work of separation is an upper bound, as a larger repeat or a further search may find a weaker cut."], "geometry": {"relation": "The upper grain is the lower one turned by 180° about the boundary's normal.", "disorientation_deg": 31.6, "lower_grain's_directions": {"x": "[1-10]", "y": "[55-2]"}, "r²SCAN_lattice_constants_A": [4.328, 4.328, 4.328], "in_series": ["symmetric tilt about [1-10], at 31.6° (the tilt angle, which is 0° on (001))"]}, "boundary_energy_J_m2": {"r²SCAN": 1.878, "PBEsol": 1.884, "RPBE": 1.568}, "work_of_separation_J_m2": {"r²SCAN": 3.11, "PBEsol": 3.32, "RPBE": 2.46}, "agreement": "The methods agree on the sign of the boundary's energy, and span 17% of r²SCAN's value. The methods agree on the sign of the work of separation, and span 28% of r²SCAN's value.", "r²SCAN_plain_faces": {"about": "r²SCAN relaxed the perfect crystal's slab, 14 Å thick or more and in its smallest repeat, at the flat cut on this plane that the potential found weakest. Where the grains' planes differ, it's the mean of their two slabs. They weren't rebuilt, and here lie well above the faces that the boundary's own cut leaves. The work to those faces is the work of that cleaving less the boundary's energy.", "work_of_cleaving_the_perfect_crystal_J_m2": 6.28, "work_of_separation_to_those_faces_J_m2": 4.4}, "r²SCAN_form": {"about": "A bond joins unlike atoms within 2.7 Å, so any between like atoms go uncounted. An atom is disturbed if its nearest shells, of twelve or more atoms, lie, as a root mean square, over a tenth of the shortest bond from their places in either grain. A hole's radius is the distance from its middle to the nearest nucleus. Counts are for one boundary.", "excess_volume_A3_per_A2": 0.41, "repeat_in_coincidence_cells": 1, "repeat's_area_A2": 24.3, "the_boundary's_plane_is": "no mirror or glide plane", "disturbed_atoms_per_nm2": 53.4, "net_bonds_missing_per_nm2": 16.4, "bonds_cut_in_separation_per_nm2": 16.4, "shortest_distances_A": {"bicrystal": {"C–C": 1.39, "C–Ti": 2.03, "Ti–Ti": 2.88}, "bulk": {"C–C": 3.06, "C–Ti": 2.16, "Ti–Ti": 3.06}}, "roomiest_hole's_radius_A": {"bicrystal": 2.19, "bulk": 1.87}}, "r²SCAN_sites": {"about": "The 12 most disturbed of the boundary's unlike sites, and then the bulk's.", "columns": ["element", "height_over_the_boundary_A", "in_each_repeat", "bonds", "shortest_bond_A", "mean_bond_A", "voronoi_volume_A3", "bader_charge_e"], "rows": [["C", -0.44, 1, 4, 2.25, 2.34, 12.0, -1.13], ["Ti", -0.64, 1, 4, 2.03, 2.05, 11.4, 1.58], ["C", -1.6, 1, 5, 2.19, 2.2, 8.7, -1.27], ["Ti", 0.95, 1, 5, 2.04, 2.15, 11.7, 1.63], ["C", -0.76, 1, 6, 2.06, 2.2, 11.0, -1.87], ["Ti", -1.2, 1, 5, 2.12, 2.17, 12.3, 1.77], ["Ti", -2.18, 1, 7, 2.06, 2.23, 10.6, 1.65], ["C", 1.32, 1, 6, 2.03, 2.14, 9.7, -1.88], ["Ti", 2.59, 1, 5, 2.05, 2.12, 11.7, 1.74], ["C", -2.56, 1, 6, 2.03, 2.14, 9.7, -1.88], ["C", 2.05, 1, 5, 2.12, 2.15, 12.6, -1.76], ["Ti", 1.71, 1, 6, 2.12, 2.22, 10.8, 1.78], ["Ti", "bulk", null, 6, 2.16, 2.16, 10.1, 1.79], ["C", "bulk", null, 6, 2.16, 2.16, 10.1, -1.79]]}, "r²SCAN_other_forms": [{"repeat_in_coincidence_cells": 1, "boundary_energy_J_m2": 2.581, "excess_volume_A3_per_A2": 0.29}, {"repeat_in_coincidence_cells": 1, "boundary_energy_J_m2": 2.779, "excess_volume_A3_per_A2": 0.17}], "r²SCAN_structure": {"about": "The relaxed bicrystal, in Cartesian Å. One boundary lies at z = 12.91, and the other at about 0.", "cell": [[3.06, 0.0, 0.0], [1.53, 7.95, 0.0], [0.0, 0.0, 25.813]], "atoms": ["Ti 1.53 6.32 0.95", "C 3.06 7.72 1.32", "Ti 3.06 1.32 1.71", "C 1.53 2.75 2.05", "Ti 3.06 4.12 2.59", "C 1.53 5.62 2.86", "Ti 3.06 7.13 3.37", "C 3.06 0.65 3.74", "Ti 1.53 2.09 4.21", "C 3.06 3.59 4.57", "Ti 1.53 5.05 5.03", "C 3.06 6.51 5.42", "Ti 3.06 0.04 5.83", "C 1.53 1.53 6.24", "Ti 3.06 3.00 6.68", "C 1.53 4.46 7.09", "Ti 3.06 5.92 7.49", "C 1.53 7.40 7.90", "Ti 1.53 0.93 8.28", "C 3.06 2.41 8.75", "Ti 1.53 3.87 9.20", "C 3.06 5.34 9.65", "Ti 1.53 6.83 9.91", "C 1.53 0.36 10.34", "Ti 3.06 1.82 10.72", "C 1.53 3.28 11.30", "Ti 3.06 4.83 11.71", "C 1.53 6.27 12.14", "Ti 3.06 7.65 12.27", "C 1.53 2.52 12.47", "Ti 3.06 1.63 13.85", "C 1.53 0.23 14.23", "Ti 1.53 6.63 14.61", "C 3.06 5.20 14.96", "Ti 1.53 3.83 15.50", "C 3.06 2.33 15.77", "Ti 1.53 0.83 16.28", "C 1.53 7.30 16.65", "Ti 3.06 5.86 17.11", "C 1.53 4.36 17.48", "Ti 3.06 2.90 17.94", "C 1.53 1.44 18.33", "Ti 1.53 7.91 18.74", "C 3.06 6.42 19.14", "Ti 1.53 4.95 19.59", "C 3.06 3.49 20.00", "Ti 1.53 2.03 20.40", "C 3.06 0.55 20.81", "Ti 3.06 7.02 21.19", "C 1.53 5.54 21.65", "Ti 3.06 4.08 22.10", "C 1.53 2.61 22.56", "Ti 3.06 1.12 22.82", "C 3.06 7.59 23.25", "Ti 1.53 6.14 23.63", "C 3.06 4.67 24.21", "Ti 1.53 3.12 24.61", "C 3.06 1.68 25.05", "Ti 1.53 0.30 25.17", "C 3.06 5.43 25.37"]}, "notes_on_the_results": {"doubts": ["In r²SCAN, PBEsol and RPBE the cleaved cell is spin-polarised."]}, "run_times": ["search for the boundary's low forms, on the learned potential NEP89 (in LAMMPS) and the learned potential PET-MAD, 2 runs: 267 to 397 s each on 16 vCPUs (AMD EPYC).", "r²SCAN relaxation of the bulk, in our DFT code (2 atoms): 14 s on 16 vCPUs (AMD EPYC).", "r²SCAN relaxation of one form of the boundary, with single points of it and of the perfect crystal, in our DFT code, 4 runs (56 to 64 atoms): 215 to 416 s each on 16 vCPUs (AMD EPYC 9755, Intel Xeon, Intel Xeon 6975P-C).", "r²SCAN single points of the bicrystal and the perfect crystal, in our DFT code, 3 runs (28 to 64 atoms): 521 to 1,968 s each on 16 vCPUs (AMD EPYC, Intel Xeon).", "search for the weakest cut, on the learned potential PET-MAD (60 atoms): 57 s on 16 vCPUs (AMD EPYC).", "r²SCAN relaxation and single point of the cleaved cell, in our DFT code, 3 runs (34 to 60 atoms): 448 to 2,265 s each on 16 vCPUs (AMD EPYC, Intel Xeon, Intel Xeon 6975P-C).", "PBEsol relaxation of the bulk, in our DFT code (2 atoms): 14 s on 16 vCPUs (AMD EPYC).", "PBEsol single points of the bicrystal and the perfect crystal, in our DFT code (60 atoms): 336 s on 16 vCPUs (Intel Xeon).", "PBEsol single point of the cleaved cell, in our DFT code (60 atoms): 764 s on 16 vCPUs (Intel Xeon).", "RPBE relaxation of the bulk, in our DFT code (2 atoms): 12 s on 16 vCPUs (AMD EPYC).", "RPBE single points of the bicrystal and the perfect crystal, in our DFT code (60 atoms): 168 s on 16 vCPUs (AMD EPYC).", "RPBE single point of the cleaved cell, in our DFT code (60 atoms): 394 s on 16 vCPUs (Intel Xeon).", "search for the perfect crystal's weakest flat cut, on the learned potential PET-MAD (34 atoms): 30 s on 8 vCPUs (AMD EPYC)."]}